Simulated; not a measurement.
{"material": "Pa-3 ZnSe₂(110) on Ia-3 Gd₂O₃(110)", "family": "junctions of semiconductors and insulators", "design": {"substrate": "Gd2O3", "film": "ZnSe2", "fit": 1}, "method": "One abrupt interface between two stoichiometric slabs in vacuum, at 0 K, with the film strained to the substrate. Indices are on the axes of each space group's standard setting. Each crystal was relaxed beforehand in r²SCAN+rVV10 in VASP. The learned potential PET-MAD ranked its faces and endings, and with D3 chose the arrangement, and but for magnetic metals and some other magnets set the film's thinning and inner displacements and each slab's far face, which DFT holds as they are. r²SCAN+rVV10 in our DFT code (PAW, 480 eV, dipole correction) relaxed up to 6 Å on each side of the interface, and the same atoms of each slab alone, for up to three pairs of endings. The values are those of the pair with the highest work of separation less the cost of its two cuts, which is the potential's less what the bare slabs gain in DFT. Band edges are those of the unstrained bulk crystals in HSE06, plus any spin–orbit shift from r²SCAN in VASP, lined up by the atoms' potentials in each slab's middle, and followed to the interface along any field there.", "check_against_measurements": {"summary": "The valence offsets were compared with published measurements on 103 pairs, whatever face was measured, and the conduction offsets on 40, many of them derived from measured gaps. They were 0.91 and 0.93 eV off (root mean square). Half of the valence offsets were within 0.38 eV, but 19 missed by over 1 eV, and the worst by 3.9 eV. Sorted afterwards, those with a face that is said to be made neutral by a partly filled plane, or with a warning of a field, did no better than predicting no change, and those with a gap of over 6 eV were about 1.2 eV off. The work and the dipole are unchecked. About a fifth of the library was added after this comparison: most of its magnets, ordered alloys and semimetals, every crystal of over 24 atoms, and those with Pr, Nd or a noble gas.", "properties": {"valence offset": {"bar": "missed, with a mean error in a change of 0.92 eV, against a bar of 0.35 and 1.76 for predicting no change", "least_change_taken_as_resolved": "0.95 eV"}, "conduction offset": {"bar": "missed, with a mean error in a change of 0.70 eV, against a bar of 0.35 and 1.42 for predicting no change", "least_change_taken_as_resolved": "0.95 eV"}}}, "known_limit": "Where our DFT code holds a lanthanide's 4f shell in the core, it uses pslibrary's PAW files with an added f projector. That projector was set by agreement with VASP, so a repeat in VASP isn't wholly independent.", "warnings": ["The 4f electrons of Gd are held in the core, as for a trivalent atom, by pslibrary's PAW files with an added f projector that was set by agreement with VASP.", "Only those faces of Gd₂O₃ that have small cells were tried, so it may have one of lower energy.", "Nothing tests how far the two crystals would react in time, or whether this interface could be grown. Other faces, endings or oxygen contents can give very different values."], "caution": "Some of these results are doubtful; see the notes after them.", "substrate": {"formula": "Gd2O3", "space_group": "Ia-3", "lattice_lengths_A": [10.717, 10.717, 10.717], "face": "(110)", "cells_in_the_ending": 1, "outer_planes_before_relaxing": "GdO₃, Gd₃O₂ at 0.4 Å, O at 0.6 Å, Gd₃O₃ at 2.1 Å", "on_the_relaxed_bare_face": "each element's outermost atom lies at a depth of 0.0 Å for O and 0.2 Å for Gd", "hse06_gap_eV": 5.39, "r2scan_rvv10_gap_without_spin_orbit_coupling_eV": 4.34, "spin_orbit_coupling_included": true, "bare_ionisation_energy_eV": 5.9, "bare_electron_affinity_eV": 0.5}, "film": {"formula": "ZnSe2", "space_group": "Pa-3", "lattice_lengths_A": [6.28, 6.28, 6.28], "face": "(110)", "cells_in_the_ending": 1, "outer_planes_before_relaxing": "Se, Zn₂Se₂ at 1.0 Å, Se₂ at 2.1 Å (the cut goes through a plane of Se₂, and leaves it partly filled, with Se)", "on_the_relaxed_bare_face": "each element's outermost atom lies at a depth of 0.0 Å for Se and 1.4 Å for Zn", "note": "The lattice lengths are the unstrained crystal's, and the bare levels the strained film's.", "hse06_gap_eV": 1.65, "r2scan_rvv10_gap_without_spin_orbit_coupling_eV": 1.12, "spin_orbit_coupling_included": true, "bare_ionisation_energy_eV": 5.46, "bare_electron_affinity_eV": 3.81}, "fit": "3 cells of ZnSe₂(110) on 2 of Gd₂O₃(110), with [1-11] along [001], in 162.4 Å² and 380 atoms; the film is strained by −1.5% and −1.5% in the plane and +1.2% along its normal", "values": {"valence_offset_eV": 2.09, "conduction_offset_eV": -1.65, "work_of_separation_J_per_m2": 0.8, "shortest_distance_across_A": 1.85, "interface_dipole_eV": 1.65, "alignment": "straddling (type I), with the lower conduction edge in ZnSe₂ and the higher valence edge in ZnSe₂"}, "standard_errors": {"valence_offset_eV": 0.26, "conduction_offset_eV": 0.26, "interface_dipole_eV": 0.16}, "definitions": {"valence_offset_eV": "The film's valence edge less the substrate's.", "conduction_offset_eV": "The film's conduction edge less the substrate's.", "work_of_separation_J_per_m2": "The energy to part the interface into two relaxed slabs, with the film still strained.", "shortest_distance_across_A": "The shortest distance between an atom of the substrate and one of the film.", "interface_dipole_eV": "How far joining raises the film's levels against the substrate's, from where a common vacuum level puts them.", "standard_errors": "Rough allowances for tied endings, a field in a slab, charge in r²SCAN's bands or a semimetal's gap on the k-mesh. They aren't statistical, and leave out the method's own error."}, "search": ["the learned potential PET-MAD, with D3's dispersion, relaxed 64 placings of 2 pairs of endings, and has a work of separation of 0.79 J/m² for this one", "Gd₂O₃ ends, before relaxing and in one cell of its face, in GdO₃, Gd₃O₂ at 0.4 Å, O at 0.6 Å, Gd₃O₃ at 2.1 Å", "ZnSe₂ ends, before relaxing and in one cell of its face, in Se, Zn₂Se₂ at 1.0 Å, Se₂ at 2.1 Å (the cut goes through a plane of Se₂, and leaves it partly filled, with Se)", "the potential has no spin, and was given Y in place of Gd"], "other_endings": ["in the same DFT with Gd₂O₃ ending in Gd₃O₃, GdO₃ at 0.4 Å, GdO₃ at 1.9 Å, Gd₃O₂ at 2.2 Å, which ranks 0.01 J/m² behind: valence offset +1.56 eV, conduction offset −2.18 eV, dipole +1.33 eV and work of separation 0.79 J/m², with a bare ionisation energy of 5.69 eV for Gd₂O₃ and Se–O nearest across (its joined cell's furthest atom, of Se, moved 2.61 Å; less sure, for a rearranged joined cell, the start of a reaction or of mixing and an unsettled relaxation)", "another pair of endings ties with the first, in this ranking or in the potential's alone, so its values could have come first"], "bonding": "shortest distance across 1.85 Å (Se–O, the film's atom first); contacts within 1.17 times their covalent radii and 0.7 Å of both atoms' shortest: Se–O 1.8 per nm² at 1.85–1.96 Å, Zn–O 0.6 per nm² at 1.91 Å, Se–Gd 3.7 per nm² at 2.95–3.27 Å, Zn–Gd 0.6 per nm² at 3.45 Å", "structure": {"cell_A": [[6.187, 8.75, 0.0], [-12.375, 8.75, 0.0], [0.0, 0.0, 56.0]], "symbols": "Gd O O O Gd Gd O O O Gd O Gd O O Gd Gd O O Gd O Gd O O O Gd Gd O O O Gd O Gd O O Gd Gd O O Gd O Gd O O O Gd Gd O O O Gd O Gd O O Gd Gd O O Gd O Gd O O O Gd Gd O O O Gd O Gd O O Gd Gd O O Gd O Gd O O O Gd Gd O O O Gd O Gd O O Gd Gd O O Gd O Gd O O O Gd Gd O O O Gd O Gd O O Gd Gd O O Gd O Gd O O O Gd Gd O O O Gd O Gd O O Gd Gd O O Gd O Gd O O O Gd Gd O O O Gd O Gd O O Gd Gd O O Gd O Gd O O O Gd Gd O O O Gd O Gd O O Gd Gd O O Gd O Gd O O O Gd Gd O O O Gd O Gd O O Gd Gd O O Gd O Se Zn Zn Se Se Se Se Zn Zn Se Se Se Se Zn Zn Se Se Se Se Zn Zn Se Se Se Se Zn Zn Se Se Se Se Zn Zn Se Se Se Se Zn Zn Se Se Se Se Zn Zn Se Se Se Se Zn Zn Se Se Se Se Zn Zn Se Se Se Se Zn Zn Se Se Se Se Zn Zn Se Se Se Se Zn Zn Se Se Se Se Zn Zn Se Se Se Se Zn Zn Se Se Se Se Zn Zn Se Se Se Se Zn Zn Se Se Se Se Zn Zn Se Se Se Se Zn Zn Se Se Se Se Zn Zn Se Se Se Se Zn Zn Se Se Se Se Zn Zn Se Se Se Se Zn Zn Se Se Se Se Zn Zn Se Se Se Se Zn Zn Se Se Se Se Zn Zn Se Se Se Se Zn Zn Se Se Se Se Zn Zn Se Se Se Se Zn Zn Se Se Se Se Zn Zn Se Se Se", "substrate_atoms": 200, "positions_from_the_learned_potential_A": [[1.77, 5.19, 7.5], [5.5, 8.12, 7.47], [-7.15, 9.62, 7.43], [-8.4, 13.95, 7.55], [-7.93, 11.72, 7.69], [-1.78, 7.34, 7.7], [-5.81, 12.05, 7.83], [2.1, 3.13, 7.77], [-0.42, 5.6, 7.66], [-4.99, 9.95, 7.85], [-0.76, 8.65, 9.03], [4.45, 6.7, 9.05], [2.08, 6.52, 9.17], [-0.49, 2.3, 9.32], [-1.51, 4.33, 9.28], [-7.76, 8.74, 9.35], [-5.69, 15.15, 9.45], [-8.32, 10.93, 9.69], [-10.67, 10.77, 9.63], [-5.51, 8.86, 9.69], [-1.33, 7.49, 11.05], [-5.69, 12.04, 11.09], [-8.27, 14.42, 11.07], [-0.48, 5.33, 11.18], [1.74, 5.74, 11.26], [-4.46, 10.14, 11.26], [2.07, 3.52, 11.33], [0.83, 7.92, 11.41], [-11.51, 9.54, 11.43], [-7.92, 12.19, 11.49], [3.95, 8.74, 12.78], [-4.83, 13.26, 12.86], [-2.35, 6.8, 12.87], [-8.54, 10.62, 13.0], [-7.73, 15.31, 13.1], [1.55, 2.19, 13.1], [-0.74, 2.5, 13.19], [2.35, 6.32, 13.32], [1.74, 8.61, 13.33], [-7.04, 13.13, 13.42], [-4.45, 9.71, 14.75], [2.24, 3.55, 14.82], [-0.86, 5.19, 14.84], [-11.36, 9.63, 14.92], [-1.74, 7.38, 14.99], [-7.93, 11.76, 14.99], [0.49, 7.81, 15.06], [5.18, 7.49, 15.14], [-6.68, 9.86, 15.16], [1.35, 5.61, 15.23], [-6.93, 13.05, 16.57], [1.35, 2.32, 16.65], [-4.1, 10.89, 16.66], [2.6, 6.7, 16.79], [-7.73, 8.75, 16.88], [-1.55, 4.38, 16.88], [-8.79, 10.8, 16.98], [-2.08, 6.61, 17.11], [-7.54, 15.18, 17.12], [0.74, 4.45, 17.2], [-7.54, 11.89, 18.54], [0.49, 7.64, 18.61], [-11.36, 10.02, 18.63], [-6.68, 9.69, 18.71], [-4.45, 10.12, 18.78], [1.74, 5.74, 18.78], [5.18, 7.87, 18.85], [-5.33, 12.31, 18.93], [-8.43, 13.95, 18.95], [-1.74, 7.79, 19.02], [0.88, 4.37, 20.33], [-7.95, 8.87, 20.38], [-8.56, 11.17, 20.38], [-5.45, 14.98, 20.55], [-10.83, 10.92, 20.62], [4.64, 6.56, 20.61], [2.35, 6.9, 20.71], [-3.83, 10.69, 20.88], [-1.33, 4.27, 20.84], [-10.17, 8.75, 20.94], [1.75, 5.38, 22.29], [5.27, 7.92, 22.31], [-7.07, 9.59, 22.32], [-8.3, 13.99, 22.37], [-7.88, 11.8, 22.41], [-1.75, 7.39, 22.65], [-5.68, 12.16, 22.56], [2.19, 3.12, 22.64], [-0.49, 5.46, 22.69], [-4.82, 10.0, 22.82], [-0.66, 8.91, 23.9], [4.42, 6.7, 24.05], [2.11, 6.68, 24.02], [-0.39, 2.4, 24.0], [-4.64, 13.15, 24.3], [-7.81, 8.63, 24.15], [-5.89, 14.9, 24.2], [-8.2, 10.92, 24.52], [-10.71, 10.77, 24.38], [-5.58, 8.82, 24.67], [-1.32, 13.94, 7.5], [-3.78, 8.12, 7.47], [2.13, 9.62, 7.43], [-5.31, 5.2, 7.55], [1.35, 11.72, 7.69], [-4.88, 16.09, 7.7], [-2.71, 3.3, 7.83], [-1.0, 11.88, 7.77], [-3.51, 14.35, 7.66], [4.29, 9.95, 7.85], [-10.04, 8.65, 9.03], [-4.83, 6.7, 9.05], [-7.2, 6.52, 9.17], [-3.58, 11.05, 9.32], [-4.6, 13.08, 9.28], [1.52, 8.74, 9.35], [-2.59, 6.4, 9.45], [0.96, 10.93, 9.69], [-1.39, 10.77, 9.63], [3.77, 8.86, 9.69], [-4.43, 16.24, 11.05], [-2.6, 3.29, 11.09], [-5.17, 5.67, 11.07], [-3.57, 14.08, 11.18], [-7.54, 5.74, 11.26], [-1.36, 1.39, 11.26], [-1.02, 12.27, 11.33], [-8.45, 7.92, 11.41], [-2.23, 9.54, 11.43], [-4.82, 3.44, 11.49], [-5.33, 8.74, 12.78], [-1.74, 4.51, 12.86], [-5.45, 15.55, 12.87], [0.74, 10.62, 13.0], [-4.64, 6.56, 13.1], [-1.55, 10.94, 13.1], [-3.83, 11.25, 13.19], [-6.93, 6.32, 13.32], [-7.54, 8.61, 13.33], [-3.95, 4.38, 13.42], [-1.35, 0.96, 14.75], [-0.86, 12.3, 14.82], [-3.95, 13.94, 14.84], [-2.08, 9.63, 14.92], [-4.83, 16.13, 14.99], [1.35, 11.76, 14.99], [-8.79, 7.81, 15.06], [-4.1, 7.49, 15.14], [2.6, 9.86, 15.16], [-7.93, 5.61, 15.23], [-3.83, 4.3, 16.57], [-1.74, 11.07, 16.65], [-1.01, 2.14, 16.66], [-6.68, 6.7, 16.79], [1.55, 8.75, 16.88], [-4.64, 13.13, 16.88], [0.49, 10.8, 16.98], [-5.18, 15.36, 17.11], [-4.45, 6.43, 17.12], [-2.35, 13.2, 17.2], [-4.45, 3.14, 18.54], [-8.79, 7.64, 18.61], [-2.08, 10.02, 18.63], [2.6, 9.69, 18.71], [-1.35, 1.37, 18.78], [-7.54, 5.74, 18.78], [-4.1, 7.87, 18.85], [-2.24, 3.56, 18.93], [-5.33, 5.2, 18.95], [-11.02, 7.79, 19.02], [-2.23, 13.1, 20.3], [1.32, 8.88, 20.42], [0.72, 11.17, 20.4], [-2.35, 6.26, 20.58], [-1.55, 10.9, 20.64], [-4.63, 6.58, 20.63], [-6.93, 6.89, 20.68], [-0.72, 1.96, 20.83], [-4.42, 12.99, 20.86], [-0.88, 8.74, 20.94], [-7.52, 5.32, 22.24], [-3.99, 7.93, 22.41], [2.15, 9.64, 22.43], [-5.19, 5.25, 22.33], [1.35, 11.81, 22.46], [-4.88, 16.09, 22.58], [-2.6, 3.42, 22.5], [-0.96, 11.85, 22.65], [-3.57, 14.19, 22.69], [-1.74, 1.24, 22.71], [-10.04, 8.81, 23.92], [-4.87, 6.71, 24.08], [-7.11, 6.68, 23.84], [-3.55, 11.14, 24.23], [-1.56, 4.34, 24.23], [1.54, 8.73, 24.37], [-2.7, 6.21, 24.35], [0.92, 11.23, 24.79], [-1.42, 10.84, 24.51], [3.86, 8.77, 24.51], [-1.49, 4.69, 48.57], [1.33, 10.12, 47.09], [-0.76, 2.8, 47.23], [-0.33, 11.92, 47.68], [2.93, 8.16, 47.6], [0.14, 0.4, 46.79], [-3.01, 2.7, 46.16], [0.36, 6.32, 45.49], [4.3, 7.97, 45.41], [0.36, 8.89, 45.21], [0.18, 3.77, 45.16], [3.58, 10.11, 44.24], [0.49, 12.3, 44.0], [-0.77, 2.72, 43.02], [1.29, 10.02, 43.02], [-2.49, 4.68, 43.02], [-11.43, 9.52, 43.02], [2.1, 7.74, 42.05], [-0.99, 9.93, 41.75], [4.39, 7.83, 40.78], [0.26, 6.37, 40.78], [-1.7, 1.69, 40.78], [2.22, 11.05, 40.78], [-0.55, 8.65, 39.81], [-1.58, 5.0, 39.5], [1.29, 10.02, 38.53], [-0.77, 2.72, 38.53], [-0.42, 11.98, 38.53], [3.01, 8.06, 38.53], [0.04, 0.45, 37.56], [-3.06, 2.63, 37.26], [0.26, 6.37, 36.28], [4.39, 7.83, 36.28], [0.36, 8.98, 36.28], [0.16, 3.76, 36.29], [3.57, 10.11, 35.32], [0.48, 12.29, 35.01], [-0.77, 2.72, 34.04], [1.29, 10.02, 34.04], [-2.49, 4.68, 34.04], [-11.43, 9.52, 34.04], [2.1, 7.74, 33.07], [-0.99, 9.93, 32.76], [4.47, 7.76, 31.82], [0.28, 6.4, 31.85], [-1.72, 1.6, 31.95], [2.21, 11.03, 31.9], [-0.6, 8.62, 30.82], [-1.61, 5.04, 30.57], [1.31, 9.91, 29.66], [-0.92, 2.69, 29.88], [-0.39, 11.82, 29.75], [3.0, 8.01, 29.72], [0.11, 0.58, 28.64], [-2.95, 2.29, 28.49], [0.19, 6.43, 27.83], [4.42, 7.93, 27.69], [0.38, 8.8, 27.31], [-0.0, 4.21, 26.93], [3.68, 9.74, 26.31], [-3.55, 10.52, 48.57], [-6.92, 7.21, 47.09], [-2.83, 8.63, 47.23], [-8.58, 9.0, 47.68], [-5.32, 5.24, 47.6], [-1.93, 6.24, 46.79], [-5.07, 8.54, 46.16], [-1.7, 12.16, 45.49], [-3.95, 5.05, 45.41], [-7.89, 5.98, 45.21], [-1.88, 9.6, 45.16], [-4.67, 7.19, 44.24], [-7.76, 9.39, 44.0], [-2.84, 8.56, 43.02], [-6.96, 7.1, 43.02], [-4.55, 10.52, 43.02], [-1.12, 6.6, 43.02], [-6.15, 4.82, 42.05], [-9.24, 7.01, 41.75], [-3.86, 4.91, 40.78], [-1.8, 12.2, 40.78], [-3.76, 7.52, 40.78], [-6.03, 8.13, 40.78], [-2.61, 14.48, 39.81], [-3.64, 10.83, 39.5], [-6.96, 7.1, 38.53], [-2.83, 8.56, 38.53], [-8.67, 9.06, 38.53], [-5.24, 5.14, 38.53], [-2.02, 6.28, 37.56], [-5.12, 8.47, 37.26], [-1.8, 12.2, 36.28], [-3.86, 4.91, 36.28], [-7.89, 6.06, 36.28], [-1.9, 9.59, 36.29], [-4.68, 7.19, 35.32], [-7.77, 9.38, 35.01], [-2.84, 8.56, 34.04], [-6.96, 7.1, 34.04], [-4.55, 10.52, 34.04], [-1.12, 6.6, 34.04], [-6.15, 4.82, 33.07], [-9.24, 7.01, 32.76], [-3.88, 4.92, 31.8], [-1.86, 12.22, 31.82], [-3.78, 7.55, 31.75], [-6.04, 8.22, 31.86], [-2.54, 14.55, 30.75], [-3.71, 10.84, 30.48], [-6.85, 7.26, 29.69], [-3.32, 8.56, 29.37], [-8.63, 9.25, 29.54], [-5.32, 5.06, 29.57], [-2.21, 6.18, 28.59], [-5.24, 7.97, 27.94], [-1.86, 11.83, 27.81], [-3.85, 4.36, 27.75], [-1.35, 13.56, 26.28], [-1.94, 9.42, 27.2], [-4.34, 4.0, 25.36], [-5.61, 16.35, 48.57], [-8.98, 13.04, 47.09], [-4.89, 14.46, 47.23], [1.73, 6.09, 47.68], [-7.38, 11.08, 47.6], [-3.99, 12.07, 46.79], [-7.13, 14.37, 46.16], [-9.95, 9.24, 45.49], [-6.01, 10.89, 45.41], [-9.95, 11.81, 45.21], [-3.94, 15.43, 45.16], [-6.73, 13.03, 44.24], [2.56, 6.47, 44.0], [-4.9, 14.39, 43.02], [-9.02, 12.93, 43.02], [-6.61, 16.35, 43.02], [-3.18, 12.43, 43.02], [-8.21, 10.65, 42.05], [1.07, 4.09, 41.75], [-5.92, 10.74, 40.78], [-10.05, 9.29, 40.78], [-5.83, 13.36, 40.78], [-8.09, 13.96, 40.78], [1.51, 2.82, 39.81], [-5.71, 16.67, 39.5], [-9.02, 12.93, 38.53], [-4.9, 14.39, 38.53], [1.64, 6.14, 38.53], [-7.3, 10.98, 38.53], [-4.08, 12.11, 37.56], [-7.18, 14.3, 37.26], [-10.05, 9.29, 36.28], [-5.93, 10.75, 36.28], [-9.95, 11.9, 36.28], [-3.97, 15.42, 36.29], [-6.74, 13.02, 35.32], [2.54, 6.46, 35.01], [-4.9, 14.39, 34.04], [-9.02, 12.93, 34.04], [-6.61, 16.35, 34.04], [-3.18, 12.43, 34.04], [-8.21, 10.65, 33.07], [1.07, 4.09, 32.76], [-5.96, 10.9, 31.78], [-10.09, 9.3, 31.79], [-5.72, 13.44, 31.82], [-8.0, 13.99, 31.8], [1.44, 2.82, 30.82], [-5.47, 16.54, 30.33], [-8.31, 13.36, 29.38], [-4.69, 14.6, 28.61], [1.84, 5.96, 29.65], [-7.18, 11.12, 29.52], [-4.18, 12.08, 28.51], [-7.04, 14.49, 27.61], [-10.16, 10.33, 28.08], [-5.69, 9.69, 26.37], [2.32, 3.54, 26.78], [-3.36, 14.87, 26.45], [-7.14, 11.6, 25.9]], "relaxed_positions_A": [[1.77, 5.19, 7.5], [5.5, 8.12, 7.47], [-7.15, 9.62, 7.43], [-8.4, 13.95, 7.55], [-7.93, 11.72, 7.69], [-1.78, 7.34, 7.7], [-5.81, 12.05, 7.83], [2.1, 3.13, 7.77], [-0.42, 5.6, 7.66], [-4.99, 9.95, 7.85], [-0.76, 8.65, 9.03], [4.45, 6.7, 9.05], [2.08, 6.52, 9.17], [-0.49, 2.3, 9.32], [-1.51, 4.33, 9.28], [-7.76, 8.74, 9.35], [-5.69, 15.15, 9.45], [-8.32, 10.93, 9.69], [-10.67, 10.77, 9.63], [-5.51, 8.86, 9.69], [-1.33, 7.49, 11.05], [-5.69, 12.04, 11.09], [-8.27, 14.42, 11.07], [-0.48, 5.33, 11.18], [1.74, 5.74, 11.26], [-4.46, 10.14, 11.26], [2.07, 3.52, 11.33], [0.83, 7.92, 11.41], [-11.51, 9.54, 11.43], [-7.92, 12.19, 11.49], [3.95, 8.74, 12.78], [-4.83, 13.26, 12.86], [-2.35, 6.8, 12.87], [-8.54, 10.62, 13.0], [-7.73, 15.31, 13.1], [1.55, 2.19, 13.1], [-0.74, 2.5, 13.19], [2.35, 6.32, 13.32], [1.74, 8.61, 13.33], [-7.04, 13.13, 13.42], [-4.45, 9.71, 14.75], [2.24, 3.55, 14.82], [-0.86, 5.19, 14.84], [-11.36, 9.63, 14.92], [-1.74, 7.38, 14.99], [-7.93, 11.76, 14.99], [0.49, 7.81, 15.06], [5.18, 7.49, 15.14], [-6.68, 9.86, 15.16], [1.35, 5.61, 15.23], [-6.93, 13.05, 16.57], [1.35, 2.32, 16.65], [-4.1, 10.89, 16.66], [2.6, 6.7, 16.79], [-7.73, 8.75, 16.88], [-1.55, 4.38, 16.88], [-8.79, 10.8, 16.98], [-2.08, 6.61, 17.11], [-7.54, 15.18, 17.12], [0.74, 4.45, 17.2], [-7.54, 11.89, 18.54], [0.49, 7.64, 18.61], [-11.36, 10.02, 18.63], [-6.68, 9.69, 18.71], [-4.45, 10.12, 18.78], [1.74, 5.74, 18.78], [5.18, 7.87, 18.85], [-5.33, 12.31, 18.93], [-8.43, 13.95, 18.95], [-1.74, 7.79, 19.02], [0.87, 4.37, 20.37], [-7.94, 8.87, 20.42], [-8.53, 11.18, 20.44], [-5.45, 14.99, 20.59], [-10.83, 10.92, 20.67], [4.64, 6.56, 20.65], [2.35, 6.89, 20.76], [-3.84, 10.67, 20.92], [-1.34, 4.26, 20.88], [-10.15, 8.75, 20.98], [1.75, 5.37, 22.35], [5.27, 7.88, 22.4], [-7.08, 9.56, 22.42], [-8.3, 13.99, 22.44], [-7.88, 11.79, 22.5], [-1.75, 7.39, 22.7], [-5.66, 12.18, 22.67], [2.18, 3.11, 22.73], [-0.5, 5.46, 22.75], [-4.83, 10.0, 22.9], [-0.66, 8.92, 23.95], [4.44, 6.66, 24.16], [2.09, 6.64, 24.14], [-0.41, 2.37, 24.07], [-4.58, 13.17, 24.43], [-7.83, 8.61, 24.29], [-5.84, 14.92, 24.31], [-8.19, 10.94, 24.65], [-10.72, 10.8, 24.52], [-5.58, 8.84, 24.8], [-1.32, 13.94, 7.5], [-3.78, 8.12, 7.47], [2.13, 9.62, 7.43], [-5.31, 5.2, 7.55], [1.35, 11.72, 7.69], [-4.88, 16.09, 7.7], [-2.71, 3.3, 7.83], [-1.0, 11.88, 7.77], [-3.51, 14.35, 7.66], [4.29, 9.95, 7.85], [-10.04, 8.65, 9.03], [-4.83, 6.7, 9.05], [-7.2, 6.52, 9.17], [-3.58, 11.05, 9.32], [-4.6, 13.08, 9.28], [1.52, 8.74, 9.35], [-2.59, 6.4, 9.45], [0.96, 10.93, 9.69], [-1.39, 10.77, 9.63], [3.77, 8.86, 9.69], [-4.43, 16.24, 11.05], [-2.6, 3.29, 11.09], [-5.17, 5.67, 11.07], [-3.57, 14.08, 11.18], [-7.54, 5.74, 11.26], [-1.36, 1.39, 11.26], [-1.02, 12.27, 11.33], [-8.45, 7.92, 11.41], [-2.23, 9.54, 11.43], [-4.82, 3.44, 11.49], [-5.33, 8.74, 12.78], [-1.74, 4.51, 12.86], [-5.45, 15.55, 12.87], [0.74, 10.62, 13.0], [-4.64, 6.56, 13.1], [-1.55, 10.94, 13.1], [-3.83, 11.25, 13.19], [-6.93, 6.32, 13.32], [-7.54, 8.61, 13.33], [-3.95, 4.38, 13.42], [-1.35, 0.96, 14.75], [-0.86, 12.3, 14.82], [-3.95, 13.94, 14.84], [-2.08, 9.63, 14.92], [-4.83, 16.13, 14.99], [1.35, 11.76, 14.99], [-8.79, 7.81, 15.06], [-4.1, 7.49, 15.14], [2.6, 9.86, 15.16], [-7.93, 5.61, 15.23], [-3.83, 4.3, 16.57], [-1.74, 11.07, 16.65], [-1.01, 2.14, 16.66], [-6.68, 6.7, 16.79], [1.55, 8.75, 16.88], [-4.64, 13.13, 16.88], [0.49, 10.8, 16.98], [-5.18, 15.36, 17.11], [-4.45, 6.43, 17.12], [-2.35, 13.2, 17.2], [-4.45, 3.14, 18.54], [-8.79, 7.64, 18.61], [-2.08, 10.02, 18.63], [2.6, 9.69, 18.71], [-1.35, 1.37, 18.78], [-7.54, 5.74, 18.78], [-4.1, 7.87, 18.85], [-2.24, 3.56, 18.93], [-5.33, 5.2, 18.95], [-11.02, 7.79, 19.02], [-2.24, 13.09, 20.33], [1.33, 8.89, 20.46], [0.74, 11.18, 20.46], [-2.35, 6.27, 20.62], [-1.56, 10.9, 20.68], [-4.63, 6.59, 20.67], [-6.93, 6.88, 20.72], [-0.73, 1.95, 20.86], [-4.43, 12.98, 20.91], [-0.87, 8.74, 20.97], [-7.51, 5.32, 22.29], [-3.99, 7.92, 22.49], [2.15, 9.61, 22.51], [-5.18, 5.26, 22.41], [1.35, 11.8, 22.55], [-4.88, 16.09, 22.63], [-2.59, 3.42, 22.58], [-0.98, 11.84, 22.73], [-3.57, 14.19, 22.76], [-1.74, 1.23, 22.75], [-10.06, 8.83, 24.0], [-4.85, 6.72, 24.19], [-7.11, 6.66, 23.94], [-3.55, 11.11, 24.36], [-1.55, 4.35, 24.34], [1.52, 8.7, 24.49], [-2.68, 6.24, 24.48], [0.94, 11.23, 24.92], [-1.42, 10.83, 24.63], [3.89, 8.76, 24.61], [-1.49, 4.7, 48.67], [1.32, 10.13, 47.19], [-0.77, 2.81, 47.33], [-0.34, 11.93, 47.77], [2.92, 8.17, 47.7], [0.13, 0.41, 46.89], [-3.01, 2.71, 46.25], [0.35, 6.33, 45.59], [4.3, 7.98, 45.51], [0.35, 8.9, 45.3], [0.18, 3.78, 45.26], [3.58, 10.12, 44.34], [0.49, 12.31, 44.1], [-0.78, 2.73, 43.12], [1.28, 10.02, 43.12], [-2.49, 4.69, 43.12], [-11.43, 9.53, 43.12], [2.1, 7.75, 42.15], [-1.0, 9.94, 41.85], [4.38, 7.84, 40.87], [0.26, 6.38, 40.88], [-1.71, 1.7, 40.87], [2.21, 11.06, 40.88], [-0.56, 8.66, 39.91], [-1.59, 5.01, 39.6], [1.28, 10.03, 38.63], [-0.78, 2.73, 38.63], [-0.43, 11.99, 38.63], [3.0, 8.07, 38.63], [0.04, 0.46, 37.66], [-3.06, 2.64, 37.35], [0.26, 6.38, 36.38], [4.38, 7.84, 36.38], [0.36, 8.99, 36.38], [0.15, 3.77, 36.38], [3.57, 10.12, 35.42], [0.48, 12.3, 35.1], [-0.78, 2.73, 34.14], [1.28, 10.02, 34.13], [-2.49, 4.69, 34.13], [-11.43, 9.53, 34.14], [2.1, 7.75, 33.17], [-1.0, 9.94, 32.86], [4.44, 7.77, 31.94], [0.26, 6.41, 31.94], [-1.71, 1.62, 32.02], [2.22, 11.05, 32.0], [-0.6, 8.63, 30.92], [-1.6, 5.04, 30.65], [1.32, 9.94, 29.8], [-0.93, 2.7, 29.92], [-0.41, 11.84, 29.82], [2.99, 8.01, 29.8], [0.13, 0.57, 28.68], [-2.96, 2.3, 28.58], [0.16, 6.43, 27.91], [4.4, 7.91, 27.78], [0.37, 8.81, 27.39], [0.03, 4.17, 27.06], [3.68, 9.68, 26.34], [-3.56, 10.53, 48.67], [-6.93, 7.22, 47.19], [-2.83, 8.64, 47.33], [-8.59, 9.01, 47.77], [-5.33, 5.25, 47.7], [-1.93, 6.25, 46.89], [-5.08, 8.55, 46.25], [-1.71, 12.17, 45.59], [-3.95, 5.06, 45.51], [-7.9, 5.99, 45.3], [-1.89, 9.61, 45.26], [-4.67, 7.2, 44.34], [-7.76, 9.4, 44.1], [-2.84, 8.57, 43.12], [-6.97, 7.11, 43.12], [-4.55, 10.53, 43.12], [-1.12, 6.61, 43.12], [-6.15, 4.83, 42.15], [-9.25, 7.02, 41.85], [-3.87, 4.92, 40.87], [-1.81, 12.21, 40.88], [-3.77, 7.53, 40.87], [-6.04, 8.14, 40.88], [-2.62, 14.49, 39.91], [-3.65, 10.84, 39.6], [-6.97, 7.11, 38.63], [-2.84, 8.57, 38.63], [-8.68, 9.07, 38.63], [-5.25, 5.15, 38.63], [-2.03, 6.29, 37.66], [-5.12, 8.48, 37.35], [-1.8, 12.21, 36.38], [-3.87, 4.92, 36.38], [-7.89, 6.07, 36.38], [-1.91, 9.6, 36.38], [-4.68, 7.2, 35.42], [-7.77, 9.39, 35.1], [-2.84, 8.57, 34.14], [-6.97, 7.11, 34.13], [-4.55, 10.53, 34.13], [-1.12, 6.61, 34.14], [-6.15, 4.83, 33.17], [-9.25, 7.02, 32.86], [-3.89, 4.93, 31.89], [-1.87, 12.24, 31.91], [-3.78, 7.55, 31.83], [-6.04, 8.23, 31.95], [-2.56, 14.56, 30.84], [-3.71, 10.84, 30.56], [-6.83, 7.24, 29.8], [-3.33, 8.55, 29.46], [-8.61, 9.25, 29.63], [-5.35, 5.07, 29.64], [-2.23, 6.2, 28.68], [-5.26, 8.01, 28.03], [-1.89, 11.84, 27.9], [-3.83, 4.37, 27.84], [-1.4, 13.6, 26.38], [-1.96, 9.41, 27.31], [-4.34, 4.0, 25.45], [-5.62, 16.36, 48.67], [-8.99, 13.05, 47.19], [-4.89, 14.47, 47.33], [1.73, 6.1, 47.77], [-7.39, 11.09, 47.7], [-3.99, 12.08, 46.89], [-7.14, 14.38, 46.25], [-9.96, 9.25, 45.59], [-6.01, 10.9, 45.51], [-9.96, 11.82, 45.3], [-3.95, 15.44, 45.26], [-6.74, 13.04, 44.34], [2.55, 6.48, 44.1], [-4.9, 14.4, 43.12], [-9.03, 12.94, 43.12], [-6.62, 16.36, 43.12], [-3.18, 12.44, 43.12], [-8.21, 10.66, 42.15], [1.06, 4.1, 41.85], [-5.93, 10.75, 40.87], [-10.06, 9.3, 40.88], [-5.83, 13.37, 40.87], [-8.1, 13.97, 40.88], [1.5, 2.83, 39.91], [-5.71, 16.68, 39.6], [-9.03, 12.94, 38.63], [-4.9, 14.4, 38.63], [1.63, 6.15, 38.63], [-7.31, 10.98, 38.63], [-4.09, 12.12, 37.66], [-7.19, 14.31, 37.35], [-10.05, 9.3, 36.38], [-5.93, 10.76, 36.38], [-9.96, 11.91, 36.38], [-3.97, 15.43, 36.38], [-6.74, 13.03, 35.42], [2.54, 6.47, 35.1], [-4.9, 14.4, 34.14], [-9.03, 12.94, 34.13], [-6.62, 16.36, 34.13], [-3.18, 12.44, 34.14], [-8.21, 10.66, 33.17], [1.06, 4.1, 32.86], [-5.96, 10.92, 31.87], [-10.11, 9.31, 31.89], [-5.73, 13.46, 31.89], [-8.01, 13.99, 31.89], [1.44, 2.83, 30.9], [-5.49, 16.56, 30.42], [-8.35, 13.33, 29.46], [-4.7, 14.61, 28.82], [1.82, 5.97, 29.72], [-7.17, 11.12, 29.59], [-4.2, 12.09, 28.6], [-7.03, 14.48, 27.74], [-10.13, 10.33, 28.19], [-5.62, 9.77, 26.46], [2.4, 3.57, 26.94], [-3.38, 14.95, 26.64], [-7.15, 11.64, 26.02]], "largest_force_eV_per_A": 0.021}, "notes_on_the_results": {"warnings": ["ZnSe₂'s bare levels, and so the dipole, are those of its partly filled plane, and may be far from a real surface's. So may the line-up, where the crystals hardly bond.", "The joined cell has rearranged, moving an atom of Se in ZnSe₂ by 3.4 Å, and another search could end elsewhere.", "The crystals have begun to react or mix, and the values include that. These atoms have lost at least half of their shortest bonds to their own crystal, and are bonded to the other: 1 Se of ZnSe₂ (from Se to O) and 1 Zn of ZnSe₂ (from Se to O)."]}, "run_times": ["structure search with the learned potential PET-MAD and D3 (380 atoms): 1,463 s on 16 vCPUs (AMD EPYC).", "r²SCAN+rVV10 potentials and edges of a bulk crystal in our DFT code (40 atoms): 15 s on 16 vCPUs (AMD EPYC).", "HSE06 band edges of a bulk crystal in our DFT code (40 atoms): 206 s on 60 vCPUs (AMD EPYC).", "r²SCAN+rVV10 potentials and edges of a bulk crystal in our DFT code (12 atoms): 4 s on 16 vCPUs (AMD EPYC).", "HSE06 band edges of a bulk crystal in our DFT code (12 atoms): 35 s on 16 vCPUs (Intel Xeon).", "r²SCAN+rVV10 relaxation of a slab in our DFT code, 4 runs (380 atoms): 17,267 to 20,310 s each on 60 vCPUs (Intel Xeon).", "r²SCAN+rVV10 single point of a slab in our DFT code, 2 runs (380 atoms): 5,065 to 5,347 s each on 60 vCPUs (Intel Xeon).", "r²SCAN+rVV10 relaxation of a slab in our DFT code, 2 runs (200 atoms): 2,323 to 2,848 s each on 16 vCPUs (Intel Xeon).", "r²SCAN+rVV10 single point of a slab in our DFT code, 2 runs (200 atoms): 663 to 912 s each on 16 vCPUs (Intel Xeon).", "r²SCAN+rVV10 relaxation of a slab in our DFT code (180 atoms): 1,198 s on 16 vCPUs (Intel Xeon).", "r²SCAN+rVV10 single point of a slab in our DFT code (180 atoms): 277 s on 16 vCPUs (Intel Xeon)."]}